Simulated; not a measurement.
{"title": "Ordered monolayers of R–COOH (R = butyl) on bare CoSi₂(111), ending in a Si–Co–Si trilayer", "method": "Plane-wave PAW DFT in VASP 6.6.1, at 0 K with no vibrations. rev-vdW-DF2 relaxed the structures, and r²SCAN+rVV10, optB88-vdW and BEEF-vdW are single points on those. The three vdW-DFs use VASP's recommended PAW datasets at 500 eV, and r²SCAN+rVV10 harder ones at 600 eV. The single points have real-space projectors, a dipole correction and on a metal a finer mesh of k-points than the relaxations. Smearing is Gaussian, of 0.15 eV on a metal and otherwise 0.03, and energies are extrapolated to none. At each density, rigid molecules with extended chains were packed from random starts, the learned potential PET-MAD-S with D3 relaxed and varied the best of those, and DFT relaxed the lowest few. The free molecule is the lowest of up to four conformers, with its chain extended.", "known_errors": "This kind of calculation missed our marks against measured monolayers, each of which was compared at its measured density, or else at the one with the lowest energy per molecule. For 33 layers the change of work function was off by 0.5 to 0.6 eV (69 to 87%, by the functional), mostly too negative, which is about as poor as guessing one value. Only 8 of those were measured from a clean face, and there rev-vdW-DF2 was off by 0.4 eV (56%). The tilts of 22 were off by 23° (109%), mostly too large. The thicknesses of 13 were off by 18%, and the densities of 18 by 19%, both mostly too small. The energies are unchecked. A second, harder search of 55 random layers found a packing over 0.1 eV lower for 3 of them, by up to 0.3 eV (16%). It moved their changes of work function, which depend strongly on the packing, by about 0.14 eV (12%) on average, and by up to 1.6 eV. Finer k-points moved 16 layers' energies by at most 0.02 eV (0.3% on average). The layer is a perfect crystal with at most three molecules in its cell, on a flat face. So small a cell can space the heads unevenly, which overstates a layer's crowding. A real layer has disordered chains, domains and pinholes, and may rebuild the face, as thiolates do on Cu, Ag and Au by binding adatoms. The search started from the stated form of the head, with acidic protons free to move, so another form may be lower. No barrier to forming the layer, or to its falling apart, was calculated. The energies leave out the entropy that a gas loses on binding, and any solvent, so they don't by themselves say which density forms. ", "face": {"name": "bare CoSi₂(111), ending in a Si–Co–Si trilayer", "made": "The slab was cut from the bulk crystal, with 3 Si–Co–Si trilayers. The lowest is held at the bulk's places. It keeps the lattice constants of r²SCAN+rVV10, and was relaxed again in each layer's own cell."}, "molecule": {"formula": "C₅H₁₀O₂", "smiles": "OC(=O)CCCC", "R": "butyl"}, "equation": "R–COOH → RCOO* + ½ H₂", "notation": "* marks what is on the face, and a negative energy is downhill from the clean face and the gas. A tilt is from the face's normal, and the thickness runs from the clean face's highest atom to each molecule's highest, both other than H, and is averaged over the cell's molecules. The change of work function is that of the vacuum level over the face, against that under the slab.", "layers": [{"molecules_per_nm²": 5.47, "area_per_molecule_Å²": 18.3, "molecules_in_the_cell": 2, "k_points": "7×7", "energy_per_area_in_rev-vdW-DF2_eV_per_nm²": -5.5, "work_function_of_the_clean_slab_eV": {"rev-vdW-DF2": 5.31, "r²SCAN+rVV10": 5.34, "optB88-vdW": 5.31, "BEEF-vdW": 5.36}, "thickness_Å": 6.6, "gauche_bonds_within_the_cell's_tails": 0, "each_molecule's_bonds_to_the_face_Å": ["O–Si 1.84, O–Si 1.85", "O–Si 1.80, O–Co 2.02"], "packings_relaxed_with_the_potential": 80, "DFT's_other_packings_above_it_eV_per_molecule": [0.0, 0.06], "notes_on_the_results": {"doubts": ["One of the face's Co has moved by 0.9 Å under the layer, and the values include that change of the face."]}}, {"molecules_per_nm²": 4.1, "area_per_molecule_Å²": 24.4, "molecules_in_the_cell": 2, "k_points": "6×6", "energy_per_area_in_rev-vdW-DF2_eV_per_nm²": -6.3, "work_function_of_the_clean_slab_eV": {"rev-vdW-DF2": 5.3, "r²SCAN+rVV10": 5.34, "optB88-vdW": 5.31, "BEEF-vdW": 5.37}, "thickness_Å": 6.1, "gauche_bonds_within_the_cell's_tails": 0, "each_molecule's_bonds_to_the_face_Å": ["O–Si 1.80, O–Co 2.03", "O–Si 1.84, O–Si 1.85"], "packings_relaxed_with_the_potential": 80, "DFT's_other_packings_above_it_eV_per_molecule": [0.06, 0.14, 0.15]}, {"molecules_per_nm²": 3.28, "area_per_molecule_Å²": 30.5, "molecules_in_the_cell": 2, "k_points": "5×7", "energy_per_area_in_rev-vdW-DF2_eV_per_nm²": -4.4, "work_function_of_the_clean_slab_eV": {"rev-vdW-DF2": 5.32, "r²SCAN+rVV10": 5.34, "optB88-vdW": 5.31, "BEEF-vdW": 5.37}, "thickness_Å": 5.4, "gauche_bonds_within_the_cell's_tails": 0, "each_molecule's_bonds_to_the_face_Å": ["O–Si 1.82, O–Co 1.99", "O–Si 1.82, O–Si 1.85"], "packings_relaxed_with_the_potential": 80, "DFT's_other_packings_above_it_eV_per_molecule": [0.02, 0.12]}], "between_the_densities": {"molecules_per_nm²_with_the_lowest_energy_per_molecule": {"rev-vdW-DF2": 4.1, "r²SCAN+rVV10": 4.1, "optB88-vdW": 4.1, "BEEF-vdW": 4.1}, "one_density_is_within_0.05_eV_of_the_lowest_in_every_method": true, "energy_of_each_added_molecule_eV": {"from 3.28 to 4.10 per nm²": {"rev-vdW-DF2": -2.3, "r²SCAN+rVV10": -2.8, "optB88-vdW": -2.4, "BEEF-vdW": -2.1}}, "note": "An added molecule's energy is a small difference between two layers, which magnifies their errors several times."}, "structure_of_one_layer": {"molecules_per_nm²": 4.1, "cell_Å": [[3.753, 6.5, 0.0], [-3.753, 6.5, 0.0], [0.0, 0.0, 36.0]], "atoms_Å": ["Si 0.00 6.50 1.00 held", "Co 0.00 2.17 1.77 held", "Si -1.88 7.58 2.53 held", "Si 0.05 8.63 4.04", "Co -1.87 7.58 4.80", "Si -1.83 9.73 5.39", "Si 1.39 7.86 7.42", "Co -0.42 6.72 8.29", "Si -0.53 9.10 8.67", "Si 1.88 3.25 1.00 held", "Co -1.88 5.42 1.77 held", "Si 0.00 4.33 2.53 held", "Si 1.82 5.44 4.07", "Co -0.01 4.34 5.14", "Si -0.13 6.56 5.80", "Si -0.27 10.98 7.02", "Co -2.29 9.97 7.56", "Si 1.63 5.56 8.42", "Si -1.88 3.25 1.00 held", "Co 1.88 5.42 1.77 held", "Si 0.00 10.83 2.53 held", "Si -1.82 5.38 4.05", "Co 0.02 10.82 4.76", "Si -3.71 6.47 5.35", "Si -0.46 4.59 7.44", "Co -2.29 3.52 8.17", "Si -2.55 5.76 8.68", "Si 0.00 0.00 1.00 held", "Co 0.00 8.67 1.77 held", "Si 1.88 7.58 2.53 held", "Si -0.06 2.20 4.08", "Co 1.85 7.59 5.12", "Si -1.98 3.32 5.77", "Si -2.13 7.71 7.12", "Co -4.19 6.73 7.49", "Si -0.29 2.29 8.52", "O 1.73 5.56 10.22", "C 0.78 6.18 10.87", "O -0.21 6.70 10.31", "C 0.92 6.31 12.36", "C 0.93 7.78 12.78", "C 1.06 7.97 14.29", "C 1.08 9.45 14.68", "H 1.84 5.79 12.68", "H 0.07 5.78 12.83", "H 1.74 8.31 12.25", "H -0.00 8.26 12.41", "H 0.22 7.46 14.80", "H 1.98 7.47 14.65", "H 1.17 9.59 15.77", "H 1.93 9.97 14.20", "H 0.17 9.96 14.34", "O 4.66 6.28 10.41", "C 4.35 7.42 10.92", "O 3.92 8.45 10.28", "C 4.53 7.55 12.41", "C 4.62 8.98 12.95", "C 4.80 8.98 14.47", "C 4.87 10.37 15.09", "H 5.44 6.97 12.66", "H 3.69 7.01 12.88", "H 5.46 9.50 12.46", "H 3.71 9.54 12.66", "H 3.97 8.42 14.93", "H 5.72 8.42 14.72", "H 5.01 10.32 16.18", "H 5.70 10.96 14.68", "H 3.94 10.94 14.90"]}, "run_times": ["rev-vdW-DF2 relaxation of a molecule in VASP, with the learned potential PET-MAD-S choosing the steps, 2 runs (17 atoms): 191 to 204 s each on 32 vCPUs (AMD EPYC).", "single points of a molecule in VASP, in rev-vdW-DF2, optB88-vdW, BEEF-vdW (17 atoms): 233 s on 32 vCPUs (AMD EPYC).", "single points of a molecule in VASP, in r²SCAN+rVV10 (17 atoms): 247 s on 32 vCPUs (Intel Xeon).", "rev-vdW-DF2 relaxation of a molecule in VASP, with the learned potential PET-MAD-S choosing the steps (2 atoms): 160 s on 8 vCPUs (AMD EPYC).", "single points of a molecule in VASP, in rev-vdW-DF2, optB88-vdW, BEEF-vdW (2 atoms): 206 s on 8 vCPUs (AMD EPYC).", "single points of a molecule in VASP, in r²SCAN+rVV10 (2 atoms): 183 s on 8 vCPUs (AMD EPYC).", "search over packings with the learned potential PET-MAD-S and D3, 4 runs (59 to 77 atoms): 378 to 596 s each on 32 vCPUs (AMD EPYC).", "rev-vdW-DF2 relaxation in VASP, with the learned potential PET-MAD-S choosing the steps, 10 runs (59 to 77 atoms): 1,086 to 5,654 s each on 32 vCPUs (AMD EPYC, Intel Xeon).", "rev-vdW-DF2 relaxation in VASP, with the learned potential PET-MAD-S choosing the steps, 7 runs (27 to 45 atoms): 1,115 to 3,648 s each on 16 vCPUs (AMD EPYC, Intel Xeon).", "single points in VASP, in rev-vdW-DF2, optB88-vdW, BEEF-vdW, 4 runs (59 to 77 atoms): 1,542 to 3,677 s each on 32 vCPUs (AMD EPYC, Intel Xeon).", "single points in VASP, in r²SCAN+rVV10, 6 runs (27 to 77 atoms): 3,379 to 6,327 s each on 32 vCPUs (AMD EPYC).", "single points in VASP, in rev-vdW-DF2, with spin, 3 runs (59 to 77 atoms): 938 to 1,202 s each on 32 vCPUs (AMD EPYC, Intel Xeon).", "single points in VASP, in rev-vdW-DF2, optB88-vdW, BEEF-vdW, 4 runs (27 to 45 atoms): 2,097 to 4,440 s each on 16 vCPUs (AMD EPYC, Intel Xeon)."]}